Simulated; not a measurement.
{"subject": "Segregation of Au to the Σ5 (001) twist boundary of Cu (fcc)", "series": ["Guests at the Σ5 (001) twist boundary of Cu (fcc), in which the guest changes", "Au at the grain boundaries of Cu (fcc), in which the boundary changes", "Au at the Σ5 (001) twist boundary of fcc metals, in which the host changes"], "method": "Plane-wave PAW r²SCAN, at a cutoff of 450 eV, with no spin–orbit coupling, zero-point energy or entropy. The periodic cell has 150 sites and one guest for every 0.64 nm² of the boundary, 8.0 Å from its images. Its size is fixed, and its second boundary, whose atoms are held, is 14.6 Å away. The learned potential PET-MAD proposed forms at the boundary from 35 starts. r²SCAN relaxed 7 of those forms, mostly the likeliest to be lowest. The perfect crystal, in a cell of 108 sites, was searched likewise. The starts had the guest both on sites and in holes, and an atom that it replaces goes to the perfect crystal. The boundary has more symmetry than the whole cell, so some of the forms that were relaxed may be near copies. Only the lowest of any that match is listed. A guest beside a vacancy wasn't tried, and a large one may lie lower there. Relaxations ran to 0.015 eV/Å, looser than the program's default, on 6 k-points with a Gaussian smearing of 0.25 eV. Each energy is a single point on 33 k-points, at a smearing of 0.15 eV, with a search for lower electronic states, extrapolated to no smearing. In those the program solves a few k-points and interpolates to the rest, which isn't its default, and the search's trials take a coarser mesh. The other cells' meshes are about as dense. The other methods are such single points on r²SCAN's lowest structures, scaled to their own volume of Cu: PBEsol (360 eV, lengths × 0.9964) and RPBE (360 eV, lengths × 1.0269). Neighbours are an element's atoms up to 1.25 times as far as its nearest. A segregation energy is a form's energy less that of the guest's lowest form in the perfect crystal, so a negative one means that the boundary binds it. Whether the guest would dissolve or precipitate isn't tested.", "known_errors": "In our tests on 14 cases in metals, twice the area moved the lowest segregation energy by 0.04 eV on average (6% of the mean size, and at most 0.20 eV), and the change in the work of separation by 0.05 eV on average (5% of the mean size, and at most 0.39 eV). Harder searches on other potentials found a form over 0.05 eV lower, in the bulk or at the boundary, in none of 40 random cases, and on the faces in 1 of 40.", "lab_check": "This sort missed its lab check, of segregation energies in metals. Differences between guests' enthalpies in one metal were off by 0.43 eV, or 139% of their measured size. The median of three of our higher-energy boundaries stood for a polycrystal. Ours is the lowest site's energy at 0 K, while a measurement is made hot, and averages over many sites.", "clean_boundary": {"method": "r²SCAN", "crystal": "fcc", "sigma": 5, "disorientation_deg": 36.87, "energy_J_m2": 0.824, "excess_volume_A": 0.3, "work_of_separation_J_m2": 2.66, "roomiest_hole_radius_A": 1.87, "roomiest_hole_radius_in_the_bulk_A": 1.79, "repeat_in_coincidence_cells": 1, "found_by": "A search of 11,328 trials on interatomic potentials, ranked by the learned PET-MAD, varied the grains' slide, the boundary's number of atoms and its repeat, at the crystal's composition. r²SCAN relaxed the lowest candidates, and this is the lowest of those that ended soundly, or the simplest that ties with it. Another form lies within 3% of its energy."}, "in_the_perfect_crystal": [{"form": "in place of Cu", "r²SCAN": {"site_without_the_guest": {"neighbours": "12 Cu at a mean 2.53 Å", "Voronoi_volume_A3": 11.4}, "guest_to_neighbours_A": {"Cu": [2.6, 2.6, 2.6, 2.6, 2.6, 2.6, 2.6, 2.6, 2.6, 2.6, 2.6, 2.6]}, "guest_Voronoi_volume_A3": 12.4, "largest_move_of_the_host_A": 0.07, "guest_Bader_charge_e": -0.59}}], "at_the_boundary": [{"form": "in place of Cu, 0.9 Å from the plane (the roomiest site)", "r²SCAN": {"site_without_the_guest": {"neighbours": "12 Cu at a mean 2.61 Å", "Voronoi_volume_A3": 13.0}, "guest_to_neighbours_A": {"Cu": [2.65, 2.65, 2.66, 2.66, 2.66, 2.66, 2.67, 2.67, 2.7, 2.7, 2.7, 2.7]}, "guest_Voronoi_volume_A3": 13.8, "largest_move_of_the_host_A": 0.08, "guest_Bader_charge_e": -0.53, "segregation_energy_eV": -0.55}}, {"form": "in place of Cu, 1.1 Å from the plane", "r²SCAN": {"site_without_the_guest": {"neighbours": "10 Cu at a mean 2.51 Å", "Voronoi_volume_A3": 12.2}, "guest_to_neighbours_A": {"Cu": [2.45, 2.58, 2.59, 2.59, 2.62, 2.62, 2.63, 2.64, 2.67, 2.72, 2.98]}, "guest_Voronoi_volume_A3": 13.6, "largest_move_of_the_host_A": 0.2, "guest_Bader_charge_e": -0.53, "segregation_energy_eV": -0.28}}, {"form": "in place of Cu, 2.9 Å from the plane (the tightest site)", "r²SCAN": {"site_without_the_guest": {"neighbours": "12 Cu at a mean 2.52 Å", "Voronoi_volume_A3": 11.3}, "guest_to_neighbours_A": {"Cu": [2.59, 2.59, 2.59, 2.59, 2.59, 2.6, 2.6, 2.6, 2.62, 2.62, 2.63, 2.63]}, "guest_Voronoi_volume_A3": 12.5, "largest_move_of_the_host_A": 0.17, "guest_Bader_charge_e": -0.57, "segregation_energy_eV": 0.02}}], "lowest_form": {"segregation_energy_eV": {"r²SCAN": -0.55, "PBEsol": -0.53, "RPBE": -0.42}, "agreement": "The methods agree on the sign. In r²SCAN, PBEsol and RPBE the boundary binds the guest. They span 0.13 eV, or 24% of the largest."}, "cohesion": {"method": "The cell is parted at the weakest cut that was found for the clean boundary (others may be as weak) by 13 Å of vacuum, with a dipole correction, and relaxed. The change in the work of separation is the guest's energy on the faces less that in its lowest form at the boundary (Rice and Wang's measure), so a positive one strengthens it and a negative one embrittles it. This is ideal brittle parting, with no plasticity, and it matters only as far as the guest gathers there. r²SCAN relaxed 2 of the potential's forms on the faces.", "lab_check": "This sort passed its lab check, of the sign of a guest's effect on cohesion in metals. Most of those measurements are loose, and the size of the change is unchecked.", "with_the_guest_in_its_lowest_form_on_or_just_under_either_face": {"form": "in place of Cu, 0.3 Å beyond the outermost plane of a face", "r²SCAN": {"site_without_the_guest": {"neighbours": "8 Cu at a mean 2.51 Å"}, "guest_to_neighbours_A": {"Cu": [2.61, 2.61, 2.61, 2.61, 2.66, 2.66, 2.66, 2.67]}, "largest_move_of_the_host_A": 0.1, "guest_Bader_charge_e": -0.49, "change_in_work_function_eV": 0.08, "segregation_energy_eV": -0.64}, "change_in_work_of_separation_eV_per_guest": {"r²SCAN": -0.09, "PBEsol": -0.05, "RPBE": -0.1}, "at_this_coverage": {"r²SCAN": {"J_m2": -0.02, "percent_of_the_clean_work": -0.8}}, "agreement": "In r²SCAN and RPBE it lowers the work of separation of the boundary. In PBEsol the value is within 0.05 eV of zero. They span 0.05 eV, or 50% of the largest."}, "with_the_guest_left_where_that_cut_finds_it": "the same form"}, "structure": {"about": "The lowest form at the boundary, relaxed in r²SCAN, in Å, from the guest outwards. The boundary is normal to z.", "cell": [[5.654, 5.654, 0.0], [-5.654, 5.654, 0.0], [-2.822, -0.526, 27.417]], "atoms": "Au 0.00 0.00 0.00; Cu 0.53 -1.70 1.96; Cu -1.71 -0.51 1.96; Cu 1.71 0.53 1.96; Cu -0.52 1.72 1.96; Cu -1.18 2.38 -0.24; Cu 2.38 1.18 -0.23; Cu 1.18 -2.38 -0.23; Cu -2.38 -1.18 -0.23; Cu 0.56 1.69 -2.02; Cu -1.70 0.55 -2.02; Cu 1.70 -0.56 -2.02; Cu -0.56 -1.70 -2.02; Cu 1.13 3.32 -0.25; Cu -3.33 1.13 -0.25; Cu 3.33 -1.14 -0.25; Cu -1.14 -3.33 -0.25; Cu 0.00 0.01 3.72; Cu 0.00 -0.01 -3.82; Cu -2.82 -2.82 1.71; Cu -2.82 2.83 1.71; Cu -0.51 -3.97 1.92; Cu -3.98 0.52 1.92; Cu 3.99 -0.50 1.92; Cu 0.52 3.99 1.92; Cu -1.15 -2.27 3.67; Cu -2.27 1.17 3.67; Cu 2.28 -1.15 3.67; Cu 1.16 2.29 3.67; Cu 2.83 2.82 -2.06; Cu -0.56 3.98 -2.00; Cu 3.99 0.56 -2.00; Cu -3.99 -0.57 -2.00; Cu 2.83 -2.83 -2.06; Cu 0.56 -3.99 -2.00; Cu -1.13 2.26 -3.81; Cu 2.27 1.12 -3.81; Cu -2.26 -1.13 -3.81; Cu 1.13 -2.27 -3.81; Cu 1.15 -3.38 3.67; Cu -3.39 -1.14 3.67; Cu 3.39 1.16 3.67; Cu -1.15 3.40 3.67; Cu 1.12 3.39 -3.81; Cu -3.39 1.12 -3.81; Cu 3.40 -1.13 -3.81; Cu -1.12 -3.40 -3.81; Cu 5.65 0.00 -0.02; Cu 0.57 -1.69 5.46; Cu -1.70 -0.55 5.46; Cu -0.56 1.71 5.46; Cu 1.71 0.58 5.46; Cu 0.57 1.69 -5.60; Cu -1.70 0.56 -5.60; Cu 1.70 -0.57 -5.60; Cu -0.57 -1.70 -5.60; Cu -0.56 -3.94 5.47; Cu -3.95 0.58 5.47; Cu -5.65 0.01 3.72; Cu 3.96 -0.56 5.47; Cu -2.82 -2.82 5.47; Cu 0.57 3.96 5.47; Cu -2.82 2.84 5.47; Cu 5.65 -0.01 -3.82; Cu 2.83 2.82 -5.59; Cu 2.83 -2.83 -5.59; Cu -0.57 3.95 -5.60; Cu -3.96 -0.58 -5.60; Cu 3.96 0.56 -5.60; Cu 0.57 -3.96 -5.60; Cu 0.00 0.01 7.24; Cu 0.00 -0.01 -7.38; Cu -1.13 -2.25 7.25; Cu 2.26 -1.12 7.25; Cu 1.14 2.27 7.25; Cu -2.25 1.14 7.26; Cu -1.13 2.26 -7.38; Cu 2.26 1.12 -7.38; Cu 1.14 -2.27 -7.38; Cu -2.26 -1.14 -7.39; Cu 1.14 -3.38 7.25; Cu -3.39 -1.12 7.25; Cu -1.13 3.40 7.25; Cu 3.40 1.14 7.26; Cu 1.14 3.38 -7.38; Cu -3.39 1.12 -7.38; Cu -1.13 -3.40 -7.38; Cu 3.39 -1.14 -7.39; Cu -5.65 0.01 7.24; Cu 0.57 -1.68 9.02; Cu -1.69 -0.56 9.03; Cu 1.69 0.57 9.03; Cu -0.55 1.71 9.03; Cu 5.66 -0.01 -7.38; Cu 0.57 1.69 -9.16; Cu -1.69 0.57 -9.17; Cu 1.69 -0.57 -9.17; Cu -0.55 -1.71 -9.17; Cu -2.82 -2.81 9.03; Cu -0.55 -3.95 9.03; Cu 0.57 3.97 9.02; Cu -3.96 0.58 9.03; Cu 3.96 -0.56 9.03; Cu -2.82 2.85 9.03; Cu 0.57 -3.97 -9.16; Cu -0.55 3.95 -9.17; Cu 2.83 2.81 -9.17; Cu 3.96 0.57 -9.17; Cu 2.83 -2.84 -9.17; Cu 1.69 5.08 -9.17; Cu 0.01 -0.01 10.83; Cu 0.01 0.01 -10.97; Cu -2.25 1.14 10.76; Cu -1.10 -2.24 10.83; Cu 2.24 -1.13 10.82; Cu 1.13 2.30 10.82; Cu -2.26 -1.14 -10.91; Cu -1.10 2.24 -10.97; Cu 2.24 1.13 -10.97; Cu 1.13 -2.30 -10.97; Cu 1.13 -3.36 10.82; Cu -1.10 3.41 10.83; Cu -3.41 -1.13 10.82; Cu 3.40 -1.14 -10.91; Cu 1.13 3.36 -10.97; Cu -3.41 1.13 -10.97; Cu -2.25 -4.51 10.76; Cu 4.55 2.24 -10.97; Cu -5.64 -0.01 10.82; Cu 5.67 0.01 -10.97; Cu -0.58 1.64 12.56; Cu 1.73 0.64 12.55; Cu -1.76 -0.53 12.56; Cu -0.58 -1.64 -12.71; Cu 1.72 -0.64 -12.70; Cu -1.76 0.53 -12.71; Cu 0.57 -1.68 12.78; Cu 0.57 1.68 -12.93; Cu -2.75 2.82 12.55; Cu 3.89 -0.54 12.56; Cu -2.75 -2.84 12.55; Cu -3.93 0.64 12.55; Cu -0.58 -4.02 12.56; Cu 3.89 0.53 -12.71; Cu 2.90 -2.82 -12.71; Cu 2.90 2.84 -12.71; Cu 0.57 -3.97 -12.93; Cu 1.73 5.01 -12.70; Cu 5.07 -1.64 -12.71; Cu -5.08 -1.68 12.78"}, "run_times": ["relaxations with the learned potential PET-MAD, which propose the guest's sites, 3 runs (108 to 150 atoms): 116 to 265 s each on 16 vCPUs (AMD EPYC).", "r²SCAN relaxation, 4 runs (108 to 109 atoms): 80 to 348 s each on 8 vCPUs (AMD EPYC).", "r²SCAN single point, with a search for lower electronic states, in the DFT code, 4 runs (108 to 150 atoms): 354 to 1,585 s each on 16 vCPUs (AMD EPYC, Intel Xeon).", "PBEsol stresses of the perfect crystal, for its lattice, in the DFT code (1 atoms): 4 s on 16 vCPUs (AMD EPYC).", "PBEsol single point, with a search for lower electronic states, in the DFT code, 2 runs (108 atoms): 319 to 320 s each on 8 vCPUs (AMD EPYC).", "RPBE stresses of the perfect crystal, for its lattice, in the DFT code (1 atoms): 5 s on 16 vCPUs (AMD EPYC).", "RPBE single point, with a search for lower electronic states, in the DFT code, 2 runs (108 atoms): 384 to 466 s each on 8 vCPUs (AMD EPYC).", "r²SCAN relaxation (150 atoms): 11 s on one H200.", "r²SCAN relaxation, 11 runs (150 to 151 atoms): 116 to 541 s each on 16 vCPUs (AMD EPYC, AMD EPYC 9755, Intel Xeon).", "r²SCAN single point, with a search for lower electronic states, in the DFT code, 8 runs (150 atoms): 51 to 64 s each on one H100.", "PBEsol single point, with a search for lower electronic states, in the DFT code, 2 runs (150 atoms): 710 to 820 s each on 16 vCPUs (AMD EPYC, Intel Xeon 6975P-C).", "RPBE single point, with a search for lower electronic states, in the DFT code, 2 runs (150 atoms): 609 to 862 s each on 16 vCPUs (AMD EPYC, Intel Xeon 6975P-C).", "r²SCAN relaxation (150 atoms): 16 s on one H100.", "PBEsol single point, with a search for lower electronic states, in the DFT code (150 atoms): 36 s on one H100.", "PBEsol single point, with a search for lower electronic states, in the DFT code (150 atoms): 29 s on one H200.", "RPBE single point, with a search for lower electronic states, in the DFT code (150 atoms): 33 s on one H100.", "RPBE single point, with a search for lower electronic states, in the DFT code (150 atoms): 31 s on one H200."]}